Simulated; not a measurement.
{"reaction": "Rh(CH2CHCH2)(CO)2 + CH3C(O)OH → Rh(CH3C(O)O)(CO)2 + CH3CHCH2", "what": "Protolysis in the gas: the CH3C(O)O of CH3C(O)OH takes the place of CH2CHCH2 on Rh, and that leaves with its H.", "abbreviations": {"CH2CHCH2": "allyl", "CH3C(O)O": "acetate"}, "about": "One reaction of two uncharged molecules in the gas. The first is a precursor for atomic layer or chemical vapour deposition, a fragment of one or the product of its earlier exchanges, and the other a co-reactant, etchant, by-product or radical that it may meet. Such reactions run where doses overlap, and are only analogues of those on a surface. The reaction was listed by rule, so the same pair may react faster in another way, and its molecules may never have been made. Each is taken as a monomer, though some, such as BH3 and many of Al's, dimerise. Formulas show which atoms are joined, and no multiple bonds.", "method": {"program": "PySCF 2.15.1, in Gaussian basis sets with density fitting. Elements beyond Kr have scalar-relativistic core potentials, and lighter ones no relativity.", "search": "The learned potential OrbMol-v2 searched each molecule's shapes, conformers and spins. It sought the path from random guesses with the bonds half made, and by drawing the free molecules together, and followed each saddle down on both sides. Isomers of one complex are taken to interconvert freely.", "structures": "The lowest few forms of each molecule and the lowest path's saddles were relaxed in ωB97X-D3(BJ), in def2-TZVP with def2-SVP on C and H. So were that path's intermediates, and the reactants' complex and the deepest one where the potential binds them by over 34 kJ/mol, in one whole spin. That functional also gave the harmonic vibrations (by finite differences), the dipoles, the Mayer bond orders and the Hirshfeld charges, whose free atoms are spherical, spin-restricted Hartree–Fock ones.", "energies": "Single points on those structures in def2-TZVPD, with no counterpoise correction. ωB97M-V is the main method, and each molecule has the spin that is lowest in it. Open shells are unrestricted, and so is a singlet saddle, pair's complex or molecule with a partly filled d shell, where ωB97X-D3(BJ) finds that lower. Those states were tested for stability only in that functional, from which the others start. The d⁰ molecules of Cr, Ru and Os were tested too, unless a doubt says otherwise, but are taken as open shells only where all four functionals prefer that by 8 kJ/mol or more, since exact exchange favours it. Other singlet molecules are restricted and untested. r²SCAN has no exact exchange, and usually puts barriers too low. Spin–orbit coupling is left out, but for the levels of free O, OH and halogen atoms, which are from separate first-order PBE0 runs in our DFT code.", "CCSD(T)": "On restricted Hartree–Fock orbitals with a frozen core, in def2-TZVPP, plus MP2's change on going to def2-QZVPP. It isn't extrapolated to a complete basis. Transition metals' outer s and p shells, and the d shells of Ga to Br and In to I, are correlated in these valence bases with no counterpoise correction, which overbinds their saddles and complexes (by up to 26 kJ/mol, or 39%, in a few tests in MP2).", "thermal_terms": "Ideal gases at 1 bar, of rigid rotors with unscaled harmonic vibrations, each in one conformer. The entropy of modes under about 100 cm⁻¹ is damped by Grimme's formula. All the methods share these terms.", "rates": "Transition-state theory from the free reactants over each saddle, with Eckart's tunnelling. That is in series with their meeting, as hard spheres 5 Å across, and with the products' parting, by detailed balance with such a meeting (or for a single product, with its falling apart at kT/h). They're forward rates, in the limit of high pressure, with any complex in a steady state. An error of 10 kJ/mol changes one eightfold at 300 °C. The shared entropies' error can be tenfold too, and isn't in the spread."}, "known_errors": ["Against measurements on small molecules, ωB97M-V missed three of our five marks. Its reaction enthalpies are off by 7 kJ/mol on average (8%) in 27 cases with no transition metal, which passed, and by 20 (24%) in 14 with one, which missed. Its 16 rates of abstraction are off threefold on average, which passed. Its 12 other rates are off twentyfold, and their changes between like cases by 106%, which missed. The worst are its only two of transition metals: Ti(NMe2)4 with NH3 is ten million times too slow, for no known reason, and Fe(CO)4 with H2, which changes spin, 20,000 times too fast. Its 20 activation energies are off by 7 kJ/mol (42%), which missed. In that order CCSD(T), which lacks that Ti case, is off by 6%, 16%, elevenfold, eightfold and 21%. Four more cases have no calculated rate. Nearly all the rates are of silanes and germanes, and none is of Mo, W, Ru, Rh or Ir, nor of an exchange between centres, a silylation, an addition to an oxo or a transfer of O.", "In 47 random cases with a rate, most of them small, a separate search from other random starts gave one over ten times higher in 1 (2%), by 300,000 times, and over ten times lower in 2.", "DFT refines only the potential's lowest saddle for a stage, unless that fails. "], "molecules": {"Rh(CH2CHCH2)(CO)2": {"spin": "singlet", "reacting_bonds": ["Rh–C 2.17 Å, order 0.55; summed over that group's 3 donor atoms, 1.51"], "charges_e": ["Rh +0.16"], "dipole_D": 2.03, "symmetry_number": 1}, "CH3C(O)OH": {"spin": "singlet", "reacting_bonds": ["H–O 0.97 Å, order 0.95"], "dipole_D": 1.77, "symmetry_number": 1}, "Rh(CH3C(O)O)(CO)2": {"spin": "singlet", "reacting_bonds": ["Rh–O 2.09 Å, order 0.43; summed over that group's 2 donor atoms, 0.86"], "charges_e": ["Rh +0.27"], "dipole_D": 0.97, "symmetry_number": 2}, "CH3CHCH2": {"spin": "singlet", "reacting_bonds": ["H–C 1.10 Å, order 0.96"], "dipole_D": 0.39, "symmetry_number": 1}}, "reaction_enthalpy_at_298_K_kJ_mol": {"ωB97M-V": -11.3, "PW6B95-D3(BJ)": -10.3, "PBE0-D3(BJ)": -2.7, "r²SCAN-D4": -15.1, "CCSD(T)": -9.5, "range": "12.4 kJ/mol, 127% of their mean size", "signs": "agree"}, "of_which_zero_point_kJ_mol": -1.8, "reaction_entropy_at_298_K_J_mol_K": 0.5, "ωB97M-V_reaction_free_energy_at_1_bar_kJ_mol": {"100 °C": -11.4, "200 °C": -11.2, "300 °C": -10.9, "400 °C": -10.6}, "paths": [{"whole_spin": "singlet", "tries": 192, "path": "The lowest found. A lower one may exist.", "stages": [{"saddle_between": "the reactants' complex and the products' complex, by descents on the potential, whose saddle is like this one", "imaginary_mode_cm-1": "1518i", "enthalpy_over_the_free_reactants_at_298_K_kJ_mol": {"ωB97M-V": 67.6, "PW6B95-D3(BJ)": 68.7, "PBE0-D3(BJ)": 54.1, "r²SCAN-D4": 35.4, "range": "33.3 kJ/mol, 59% of their mean size", "signs": "agree"}, "of_which_zero_point_kJ_mol": -10.2, "entropy_at_298_K_J_mol_K": -174.2, "parting": ["Rh–C 2.17 Å, order 0.58; summed over that group's 3 donor atoms, 0.84", "H–O 1.21 Å, order 0.46"], "forming": ["Rh–O 2.11 Å, order 0.34; summed over that group's 2 donor atoms, 0.36", "H–C 1.44 Å, order 0.49"], "charge_on_the_first_reactants_atoms_e": 0.08, "structure_Å": "Rh 0.00 0.00 0.00; C 2.10 -2.16 1.51; H 2.93 -1.59 1.95; H 2.02 -3.20 1.85; C 1.79 -1.88 0.18; H 1.26 -2.67 -0.38; C 2.00 -0.66 -0.52; H 2.07 -0.73 -1.61; H 2.70 0.05 -0.07; C -0.61 -0.69 -1.58; O -0.96 -1.13 -2.58; C -1.74 0.59 0.52; O -2.78 0.94 0.83; C 0.66 1.35 4.08; H 1.65 1.30 4.55; H 0.45 2.38 3.78; H -0.08 1.01 4.83; C 0.65 0.42 2.89; O 0.78 0.91 1.74; O 0.54 -0.83 3.14; H 1.10 -1.48 2.29"}]}], "rates": {"°C": [100, 200, 300, 400], "log10_rate_constant_cm3_per_molecule_and_s": {"ωB97M-V": [-24.3, -22.5, -21.3, -20.4], "PW6B95-D3(BJ)": [-24.4, -22.6, -21.4, -20.4], "PBE0-D3(BJ)": [-22.4, -21.0, -20.1, -19.3], "r²SCAN-D4": [-19.9, -19.0, -18.4, -17.9], "range": [4.5, 3.6, 3.0, 2.5]}, "ωB97M-V_log10_chance_per_collision": [-14.8, -13.1, -11.9, -11.0], "ωB97M-V_limited_at_300_°C_by": "a saddle", "ωB97M-V_tunnelling_factor_at_the_highest_saddle": [6.0, 2.8, 2.0, 1.6]}, "doubts": ["Some of these results are doubtful; see the notes after them."], "notes_on_the_results": {"doubts": ["On the potential the singlet saddle's descent towards the reactants stops in a strained form, about 26 kJ/mol over them. The way between the two wasn't sought, so the barrier may be higher."]}, "run_times": ["search over shapes, conformers and spins, with the learned potential OrbMol-v2, 4 runs (8 to 13 atoms): 22 to 55 s each on 4 vCPUs (AMD EPYC).", "ωB97X-D3(BJ) relaxations and vibrations, and single points in four functionals, in PySCF, 2 runs (12 to 13 atoms): 675 to 844 s each on 8 vCPUs (AMD EPYC, Intel Xeon).", "ωB97X-D3(BJ) relaxations and vibrations, and single points in four functionals, in PySCF, 2 runs (8 to 9 atoms): 117 to 142 s each on 4 vCPUs (AMD EPYC).", "search for a reaction's path, with the learned potential OrbMol-v2, 3 runs (21 atoms): 815 to 823 s each on 16 vCPUs (AMD EPYC).", "ωB97X-D3(BJ) saddle search and vibrations, and single points in four functionals, in PySCF (21 atoms): 2,028 s on 16 vCPUs (AMD EPYC).", "CCSD(T) in a triple-zeta basis, and MP2 in that and a quadruple-zeta one, in PySCF, 2 runs (12 to 13 atoms): 2,419 to 2,794 s each on 16 vCPUs (AMD EPYC).", "CCSD(T) in a triple-zeta basis, and MP2 in that and a quadruple-zeta one, in PySCF (8 atoms): 94 s on 8 vCPUs (AMD EPYC).", "CCSD(T) in a triple-zeta basis, and MP2 in that and a quadruple-zeta one, in PySCF (9 atoms): 78 s on 4 vCPUs (Intel Xeon)."]}